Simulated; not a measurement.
{"material": "P-31m CaSb₂O₆(10-12) on Fd-3m C(100)", "family": "junctions of semiconductors and insulators", "design": {"substrate": "C", "film": "CaSb2O6", "fit": 1}, "method": "One abrupt interface between two stoichiometric slabs in vacuum, at 0 K, with the film strained to the substrate. Indices are on the axes of each space group's standard setting. Each crystal was relaxed beforehand in r²SCAN+rVV10 in VASP. The learned potential PET-MAD ranked its faces and endings, and with D3 chose the arrangement, and but for magnetic metals and some other magnets set the film's thinning and inner displacements and each slab's far face, which DFT holds as they are. r²SCAN+rVV10 in our DFT code (PAW, 480 eV, dipole correction) relaxed up to 6 Å on each side of the interface, and the same atoms of each slab alone, for up to three pairs of endings. The values are those of the pair with the highest work of separation less the cost of its two cuts, which is the potential's less what the bare slabs gain in DFT. A further search with PET-MAD and D3 then tried the film's other turns and mirror images, with the endings that had ranked first. The best placing of each was relaxed in the same way. They're ranked against single points of the first search's leading pair on that build. Another orientation is ranked by its joined cell's energy, as far as that holds with and without the change in the bare film's. A lead of under 0.05 J/m² counts as a tie, or under 0.2 where a cell has rearranged. Band edges are those of the unstrained bulk crystals in HSE06, plus any spin–orbit shift, lined up by the atoms' potentials in each slab's middle, and followed to the interface along any field there. The spin–orbit shifts of CaSb₂O₆ are from r²SCAN in VASP.", "check_against_measurements": {"summary": "The valence offsets were compared with published measurements on 103 pairs, whatever face was measured, and the conduction offsets on 40, many of them derived from measured gaps. They were 0.91 and 0.93 eV off (root mean square). Half of the valence offsets were within 0.38 eV, but 19 missed by over 1 eV, and the worst by 3.9 eV. Sorted afterwards, those with a face that is said to be made neutral by a partly filled plane, or with a warning of a field, did no better than predicting no change, and those with a gap of over 6 eV were about 1.2 eV off. The work and the dipole are unchecked. About a fifth of the library was added after this comparison: most of its magnets, ordered alloys and semimetals, every crystal of over 24 atoms, and those with Pr, Nd or a noble gas.", "properties": {"valence offset": {"bar": "missed, with a mean error in a change of 0.92 eV, against a bar of 0.35 and 1.76 for predicting no change", "least_change_taken_as_resolved": "0.95 eV"}, "conduction offset": {"bar": "missed, with a mean error in a change of 0.70 eV, against a bar of 0.35 and 1.42 for predicting no change", "least_change_taken_as_resolved": "0.95 eV"}}}, "known_limit": "Our DFT code often warns that a k-mesh, which is shifted off Γ, lacks the crystal's symmetry. For 107 bulk crystals with that warning, the HSE06 gaps were within 0.1 eV of VASP's. Its effect on the slabs is untested.", "warnings": ["Nothing tests how far the two crystals would react in time, or whether this interface could be grown. Other faces, endings or oxygen contents can give very different values."], "caution": "Some of these results are doubtful; see the notes after them.", "substrate": {"formula": "C", "space_group": "Fd-3m", "lattice_lengths_A": [3.559, 3.559, 3.559], "face": "(100)", "cells_in_the_ending": 1, "outer_planes_before_relaxing": "C, C at 0.9 Å, C at 1.8 Å, C at 2.7 Å", "hse06_gap_eV": 5.3, "r2scan_rvv10_gap_without_spin_orbit_coupling_eV": 4.34, "spin_orbit_coupling_included": false, "bare_ionisation_energy_eV": 6.67, "bare_electron_affinity_eV": 1.37}, "film": {"formula": "CaSb2O6", "space_group": "P-31m", "lattice_lengths_A": [5.253, 5.253, 4.989], "face": "(10-12)", "cells_in_the_ending": 1, "outer_planes_before_relaxing": "SbO, O₂ at 0.7 Å, CaO at 1.0 Å, O at 1.4 Å (the cut goes through a plane of SbO₂, and leaves it partly filled, with SbO)", "on_the_relaxed_bare_face": "each element's outermost atom lies at a depth of 0.0 Å for O, 0.7 Å for Sb and 1.2 Å for Ca", "note": "The lattice lengths are the unstrained crystal's, and the bare levels the strained film's.", "hse06_gap_eV": 4.8, "r2scan_rvv10_gap_without_spin_orbit_coupling_eV": 3.64, "spin_orbit_coupling_included": true, "bare_ionisation_energy_eV": 8.91, "bare_electron_affinity_eV": 4.11}, "fit": "1 cell of CaSb₂O₆(10-12) on 8 of C(100), with [1-210] along [011], in 50.7 Å² and 225 atoms; the film is strained by −3.0% and −4.2% in the plane and +4.4% along its normal", "values": {"valence_offset_eV": -1.88, "conduction_offset_eV": -2.39, "work_of_separation_J_per_m2": 1.5, "shortest_distance_across_A": 1.38, "interface_dipole_eV": 0.35, "alignment": "staggered (type II), with the lower conduction edge in CaSb₂O₆ and the higher valence edge in C"}, "standard_errors": {}, "definitions": {"valence_offset_eV": "The film's valence edge less the substrate's.", "conduction_offset_eV": "The film's conduction edge less the substrate's.", "work_of_separation_J_per_m2": "The energy to part the interface into two relaxed slabs, with the film still strained.", "shortest_distance_across_A": "The shortest distance between an atom of the substrate and one of the film.", "interface_dipole_eV": "How far joining raises the film's levels against the substrate's, from where a common vacuum level puts them."}, "search": ["the learned potential PET-MAD, with D3's dispersion, relaxed 32 placings in its first search and 32 more in its further one, and has a work of separation of 1.23 J/m² for the reported placing", "C ends, before relaxing and in one cell of its face, in C, C at 0.9 Å, C at 1.8 Å, C at 2.7 Å", "CaSb₂O₆ ends, before relaxing and in one cell of its face, in SbO, O₂ at 0.7 Å, CaO at 1.0 Å, O at 1.4 Å (the cut goes through a plane of SbO₂, and leaves it partly filled, with SbO)", "the far face of C, away from the interface, is capped with hydrogen, which the count of atoms includes"], "other_endings": ["in the same functional, on the later build, with the film's [1-210] along the substrate's [01-1], which ranks 0.12 J/m² behind: valence offset −2.09 eV, conduction offset −2.59 eV, dipole +0.13 eV and work of separation 1.38 J/m², with O–C nearest across (its joined cell's furthest atom, of O, moved 1.19 Å; less sure, for next to no gap in the joined cell, states deep in a bare slab's gap and the start of a reaction or of mixing)"], "bonding": "shortest distance across 1.38 Å (O–C, the film's atom first); contacts within 1.17 times their covalent radii and 0.7 Å of both atoms' shortest: O–C 3.9 per nm² at 1.38–1.39 Å, Sb–C 3.9 per nm² at 2.25–2.32 Å", "structure": {"cell_A": [[5.033, 0.0, 0.0], [0.0, 10.066, 0.0], [0.0, 0.0, 50.4]], "symbols": "C C C C C C C C C C C C C C C C H H C C C C C C C C C C C C C C C C H H C C C C C C C C C C C C C C C C H H C C C C C C C C C C C C C C C C H H C C C C C C C C C C C C C C C C H H C C C C C C C C C C C C C C C C H H C C C C C C C C C C C C C C C C H H C C C C C C C C C C C C C C C C H H O Sb O O Ca O O Sb O O Sb O O Ca O O Sb O O Sb O O Ca O O Sb O O Sb O O Ca O O Sb O O Sb O O Ca O O Sb O O Sb O O Ca O O Sb O O Sb O O Ca O O Sb O O Sb O O Ca O O Sb O O Sb O O Ca O O Sb O", "substrate_atoms": 144, "positions_from_the_learned_potential_A": [[0.15, 1.26, 8.16], [5.03, 0.0, 9.0], [1.26, 0.0, 9.89], [1.26, 1.26, 10.78], [5.03, 1.26, 11.67], [0.0, 0.0, 12.55], [1.26, 0.0, 13.44], [1.26, 1.26, 14.33], [0.0, 1.26, 15.22], [0.0, 0.0, 16.11], [1.26, 0.0, 17.0], [1.28, 1.26, 17.9], [0.0, 1.26, 18.74], [0.03, 10.03, 19.57], [1.18, 10.06, 20.6], [0.69, 1.26, 21.26], [4.79, 1.26, 7.14], [1.15, 1.26, 7.91], [0.15, 3.78, 8.16], [5.03, 2.52, 9.0], [1.26, 2.52, 9.89], [1.26, 3.77, 10.78], [5.03, 3.77, 11.67], [0.0, 2.52, 12.55], [1.26, 2.52, 13.44], [1.26, 3.77, 14.33], [0.0, 3.77, 15.22], [0.0, 2.52, 16.11], [1.26, 2.52, 17.0], [1.27, 3.77, 17.89], [0.0, 3.78, 18.72], [5.02, 2.55, 19.57], [1.17, 2.55, 20.61], [0.76, 3.79, 21.31], [4.79, 3.78, 7.14], [1.15, 3.77, 7.91], [0.15, 6.29, 8.16], [5.03, 5.03, 9.0], [1.26, 5.03, 9.89], [1.26, 6.29, 10.78], [5.03, 6.29, 11.67], [0.0, 5.03, 12.55], [1.26, 5.03, 13.44], [1.26, 6.29, 14.33], [0.0, 6.29, 15.22], [0.0, 5.03, 16.11], [1.26, 5.03, 17.0], [1.27, 6.3, 17.88], [0.0, 6.29, 18.71], [5.03, 5.04, 19.55], [1.17, 5.01, 20.56], [0.86, 6.28, 21.36], [4.79, 6.29, 7.14], [1.15, 6.29, 7.91], [0.15, 8.81, 8.16], [5.03, 7.55, 9.0], [1.26, 7.55, 9.89], [1.26, 8.81, 10.78], [5.03, 8.81, 11.67], [0.0, 7.55, 12.55], [1.26, 7.55, 13.44], [1.26, 8.81, 14.33], [0.0, 8.81, 15.22], [0.0, 7.55, 16.11], [1.26, 7.55, 17.0], [1.27, 8.81, 17.89], [0.0, 8.8, 18.72], [0.02, 7.54, 19.56], [1.17, 7.53, 20.54], [0.84, 8.77, 21.41], [4.79, 8.81, 7.14], [1.15, 8.8, 7.91], [2.66, 1.26, 8.16], [2.51, 0.0, 9.0], [3.77, 0.0, 9.89], [3.78, 1.26, 10.78], [2.52, 1.26, 11.67], [2.52, 0.0, 12.55], [3.77, 0.0, 13.44], [3.77, 1.26, 14.33], [2.52, 1.26, 15.22], [2.52, 0.0, 16.11], [3.77, 0.0, 17.0], [3.77, 1.26, 17.9], [2.51, 1.26, 18.85], [2.52, 10.07, 19.79], [3.85, 10.04, 20.63], [4.35, 1.26, 21.24], [2.27, 1.26, 7.14], [3.67, 1.26, 7.91], [2.66, 3.78, 8.16], [2.51, 2.52, 9.0], [3.77, 2.52, 9.89], [3.78, 3.77, 10.78], [2.52, 3.77, 11.67], [2.52, 2.52, 12.55], [3.77, 2.52, 13.44], [3.77, 3.77, 14.33], [2.52, 3.77, 15.22], [2.52, 2.52, 16.11], [3.77, 2.52, 17.0], [3.76, 3.78, 17.89], [2.52, 3.77, 18.83], [2.51, 2.52, 19.78], [3.85, 2.53, 20.58], [4.18, 3.81, 21.41], [2.27, 3.78, 7.14], [3.67, 3.77, 7.91], [2.66, 6.29, 8.16], [2.51, 5.03, 9.0], [3.77, 5.03, 9.89], [3.78, 6.29, 10.78], [2.52, 6.29, 11.67], [2.52, 5.03, 12.55], [3.77, 5.03, 13.44], [3.77, 6.29, 14.33], [2.52, 6.29, 15.22], [2.52, 5.03, 16.11], [3.77, 5.03, 17.0], [3.77, 6.29, 17.88], [2.52, 6.29, 18.82], [2.52, 5.03, 19.74], [3.88, 5.06, 20.53], [4.22, 6.28, 21.37], [2.27, 6.29, 7.14], [3.67, 6.29, 7.91], [2.66, 8.81, 8.16], [2.51, 7.55, 9.0], [3.77, 7.55, 9.89], [3.78, 8.81, 10.78], [2.52, 8.81, 11.67], [2.52, 7.55, 12.55], [3.77, 7.55, 13.44], [3.77, 8.81, 14.33], [2.52, 8.81, 15.22], [2.52, 7.55, 16.11], [3.77, 7.55, 17.0], [3.77, 8.81, 17.89], [2.52, 8.81, 18.84], [2.52, 7.54, 19.75], [3.85, 7.55, 20.59], [4.28, 8.79, 21.29], [2.27, 8.81, 7.14], [3.67, 8.8, 7.91], [2.81, 8.42, 43.26], [2.6, 0.15, 42.52], [1.81, 1.66, 43.24], [0.64, 6.58, 42.44], [2.24, 3.48, 41.99], [4.16, 0.7, 41.71], [3.14, 5.61, 41.87], [2.21, 7.39, 41.64], [1.58, 9.25, 41.16], [0.33, 4.12, 40.92], [4.76, 6.02, 40.79], [3.82, 7.74, 40.55], [3.07, 2.81, 39.98], [4.79, 9.7, 39.81], [1.35, 6.72, 39.91], [0.61, 1.75, 39.4], [4.72, 3.48, 39.14], [4.06, 5.33, 39.03], [2.89, 0.29, 38.55], [2.21, 2.13, 38.32], [1.29, 3.88, 38.08], [0.6, 8.92, 37.72], [2.18, 5.94, 37.71], [3.84, 2.8, 37.46], [3.13, 7.9, 37.12], [2.21, 9.62, 36.84], [1.53, 1.4, 36.63], [0.38, 6.47, 36.27], [4.74, 8.31, 36.06], [3.82, 10.04, 35.79], [3.11, 5.07, 35.44], [4.73, 2.0, 35.31], [1.32, 8.99, 35.18], [0.61, 4.03, 34.83], [4.73, 5.76, 34.56], [4.05, 7.59, 34.35], [2.9, 2.6, 33.99], [2.22, 4.44, 33.78], [1.3, 6.17, 33.51], [0.59, 1.2, 33.16], [2.22, 8.2, 33.03], [3.84, 5.12, 32.9], [3.13, 0.16, 32.55], [2.21, 1.89, 32.28], [1.53, 3.73, 32.07], [0.38, 8.8, 31.71], [4.74, 0.57, 31.5], [3.82, 2.3, 31.22], [3.11, 7.4, 30.87], [4.73, 4.33, 30.75], [1.32, 1.26, 30.61], [0.61, 6.36, 30.27], [4.73, 8.08, 29.99], [4.05, 9.92, 29.78], [2.9, 4.93, 29.42], [2.22, 6.77, 29.21], [1.3, 8.49, 28.94], [0.57, 3.48, 28.65], [2.21, 0.42, 28.47], [3.84, 7.45, 28.32], [3.1, 2.45, 28.08], [2.18, 4.18, 27.75], [1.52, 6.03, 27.48], [0.31, 0.9, 27.15], [4.7, 2.79, 27.01], [3.8, 4.55, 26.67], [3.1, 9.48, 26.17], [4.66, 6.65, 26.21], [1.3, 3.41, 26.17], [0.61, 8.55, 25.4], [4.69, 0.27, 25.37], [4.01, 2.13, 25.27], [3.06, 7.27, 24.34], [2.22, 9.07, 24.39], [1.28, 0.76, 24.39], [1.45, 5.06, 24.16], [2.1, 2.88, 24.1], [3.79, 9.92, 23.65], [3.48, 3.94, 22.59], [2.49, 6.0, 22.92], [1.52, 8.53, 22.59]], "relaxed_positions_A": [[0.15, 1.26, 8.16], [5.03, 0.0, 9.0], [1.26, 0.0, 9.89], [1.26, 1.26, 10.78], [5.03, 1.26, 11.67], [0.0, 0.0, 12.55], [1.26, 0.0, 13.44], [1.26, 1.26, 14.33], [0.0, 1.26, 15.22], [0.0, 0.0, 16.11], [1.26, 0.0, 17.0], [1.27, 1.26, 17.9], [-0.0, 1.26, 18.75], [0.02, 10.03, 19.58], [1.19, 10.05, 20.61], [0.7, 1.26, 21.27], [4.79, 1.26, 7.14], [1.15, 1.26, 7.91], [0.15, 3.78, 8.16], [5.03, 2.52, 9.0], [1.26, 2.52, 9.89], [1.26, 3.77, 10.78], [5.03, 3.77, 11.67], [0.0, 2.52, 12.55], [1.26, 2.52, 13.44], [1.26, 3.77, 14.33], [0.0, 3.77, 15.22], [0.0, 2.52, 16.11], [1.26, 2.52, 17.0], [1.27, 3.77, 17.89], [-0.0, 3.78, 18.72], [5.03, 2.55, 19.58], [1.17, 2.55, 20.62], [0.8, 3.8, 21.4], [4.79, 3.78, 7.14], [1.15, 3.77, 7.91], [0.15, 6.29, 8.16], [5.03, 5.03, 9.0], [1.26, 5.03, 9.89], [1.26, 6.29, 10.78], [5.03, 6.29, 11.67], [0.0, 5.03, 12.55], [1.26, 5.03, 13.44], [1.26, 6.29, 14.33], [0.0, 6.29, 15.22], [0.0, 5.03, 16.11], [1.26, 5.03, 17.0], [1.27, 6.29, 17.88], [-0.01, 6.29, 18.72], [5.03, 5.04, 19.56], [1.16, 5.02, 20.56], [0.87, 6.28, 21.36], [4.79, 6.29, 7.14], [1.15, 6.29, 7.91], [0.15, 8.81, 8.16], [5.03, 7.55, 9.0], [1.26, 7.55, 9.89], [1.26, 8.81, 10.78], [5.03, 8.81, 11.67], [0.0, 7.55, 12.55], [1.26, 7.55, 13.44], [1.26, 8.81, 14.33], [0.0, 8.81, 15.22], [0.0, 7.55, 16.11], [1.26, 7.55, 17.0], [1.27, 8.81, 17.89], [-0.01, 8.8, 18.72], [0.0, 7.54, 19.57], [1.16, 7.53, 20.54], [0.84, 8.77, 21.41], [4.79, 8.81, 7.14], [1.15, 8.8, 7.91], [2.66, 1.26, 8.16], [2.51, 0.0, 9.0], [3.77, 0.0, 9.89], [3.78, 1.26, 10.78], [2.52, 1.26, 11.67], [2.52, 0.0, 12.55], [3.77, 0.0, 13.44], [3.77, 1.26, 14.33], [2.52, 1.26, 15.22], [2.52, 0.0, 16.11], [3.77, 0.0, 17.0], [3.76, 1.26, 17.9], [2.52, 1.26, 18.86], [2.51, 10.06, 19.79], [3.84, 10.05, 20.64], [4.34, 1.26, 21.27], [2.27, 1.26, 7.14], [3.67, 1.26, 7.91], [2.66, 3.78, 8.16], [2.51, 2.52, 9.0], [3.77, 2.52, 9.89], [3.78, 3.77, 10.78], [2.52, 3.77, 11.67], [2.52, 2.52, 12.55], [3.77, 2.52, 13.44], [3.77, 3.77, 14.33], [2.52, 3.77, 15.22], [2.52, 2.52, 16.11], [3.77, 2.52, 17.0], [3.76, 3.77, 17.89], [2.52, 3.77, 18.84], [2.51, 2.52, 19.8], [3.86, 2.55, 20.61], [4.21, 3.83, 21.44], [2.27, 3.78, 7.14], [3.67, 3.77, 7.91], [2.66, 6.29, 8.16], [2.51, 5.03, 9.0], [3.77, 5.03, 9.89], [3.78, 6.29, 10.78], [2.52, 6.29, 11.67], [2.52, 5.03, 12.55], [3.77, 5.03, 13.44], [3.77, 6.29, 14.33], [2.52, 6.29, 15.22], [2.52, 5.03, 16.11], [3.77, 5.03, 17.0], [3.76, 6.29, 17.88], [2.52, 6.29, 18.82], [2.51, 5.04, 19.74], [3.87, 5.05, 20.53], [4.18, 6.28, 21.38], [2.27, 6.29, 7.14], [3.67, 6.29, 7.91], [2.66, 8.81, 8.16], [2.51, 7.55, 9.0], [3.77, 7.55, 9.89], [3.78, 8.81, 10.78], [2.52, 8.81, 11.67], [2.52, 7.55, 12.55], [3.77, 7.55, 13.44], [3.77, 8.81, 14.33], [2.52, 8.81, 15.22], [2.52, 7.55, 16.11], [3.77, 7.55, 17.0], [3.76, 8.81, 17.89], [2.52, 8.81, 18.84], [2.51, 7.55, 19.75], [3.84, 7.55, 20.59], [4.27, 8.8, 21.28], [2.27, 8.81, 7.14], [3.67, 8.8, 7.91], [2.91, 8.38, 43.14], [2.7, 0.11, 42.4], [1.91, 1.61, 43.13], [0.74, 6.54, 42.32], [2.34, 3.44, 41.87], [4.26, 0.66, 41.6], [3.24, 5.57, 41.75], [2.3, 7.35, 41.52], [1.67, 9.21, 41.04], [0.43, 4.08, 40.8], [4.85, 5.98, 40.67], [3.92, 7.7, 40.44], [3.17, 2.77, 39.86], [4.88, 9.65, 39.7], [1.44, 6.68, 39.8], [0.71, 1.71, 39.28], [4.81, 3.43, 39.02], [4.15, 5.29, 38.91], [2.99, 0.25, 38.43], [2.3, 2.09, 38.21], [1.39, 3.83, 37.96], [0.7, 8.88, 37.6], [2.27, 5.9, 37.59], [3.93, 2.76, 37.35], [3.22, 7.86, 37.0], [2.3, 9.58, 36.73], [1.63, 1.36, 36.52], [0.47, 6.43, 36.16], [4.83, 8.27, 35.95], [3.91, 9.99, 35.67], [3.2, 5.03, 35.32], [4.83, 1.96, 35.2], [1.42, 8.95, 35.07], [0.71, 3.99, 34.72], [4.82, 5.71, 34.44], [4.14, 7.55, 34.23], [2.99, 2.56, 33.88], [2.31, 4.4, 33.66], [1.39, 6.13, 33.39], [0.68, 1.16, 33.04], [2.31, 8.16, 32.91], [3.93, 5.08, 32.78], [3.22, 0.12, 32.44], [2.3, 1.84, 32.16], [1.63, 3.68, 31.95], [0.47, 8.76, 31.59], [4.83, 0.53, 31.38], [3.91, 2.26, 31.11], [3.2, 7.36, 30.76], [4.83, 4.29, 30.63], [1.42, 1.21, 30.5], [0.71, 6.32, 30.15], [4.82, 8.04, 29.88], [4.14, 9.88, 29.67], [2.99, 4.89, 29.31], [2.31, 6.73, 29.1], [1.39, 8.45, 28.82], [0.64, 3.45, 28.55], [2.32, 0.35, 28.29], [3.93, 7.4, 28.21], [3.18, 2.41, 27.99], [2.26, 4.13, 27.66], [1.6, 5.98, 27.4], [0.37, 0.88, 27.05], [4.77, 2.75, 26.92], [3.88, 4.5, 26.58], [3.17, 9.52, 26.08], [4.86, 6.51, 25.96], [1.38, 3.36, 26.09], [0.69, 8.55, 25.36], [4.77, 0.25, 25.26], [4.07, 2.11, 25.17], [3.14, 7.27, 24.3], [2.29, 9.05, 24.34], [1.36, 0.75, 24.28], [1.42, 5.17, 24.25], [2.04, 2.93, 23.98], [3.85, 9.89, 23.56], [3.55, 3.98, 22.65], [2.47, 5.98, 22.92], [1.48, 8.52, 22.61]], "largest_force_eV_per_A": 0.179}, "notes_on_the_results": {"warnings": ["Alone, the slab of C has states deep in its gap, as a face that isn't fully reconstructed does. Its bare levels, the dipole and the work may therefore be far from a real surface's, and so may the line-up where the crystals hardly bond.", "In the slab of CaSb₂O₆, the elements' potentials have shifted from the bulk's by amounts that differ by 0.26 eV, and their mean places its edges.", "CaSb₂O₆'s bare levels, and so the dipole, are those of its partly filled plane, and may be far from a real surface's. So may the line-up, where the crystals hardly bond.", "The joined cell has next to no gap in r²SCAN, so the offsets depend on how the states there are filled.", "The crystals have begun to react or mix, and the values include that. These atoms have lost at least half of their shortest bonds to their own crystal, and are bonded to the other: 1 O of CaSb₂O₆ (from Sb to C)."]}, "run_times": ["structure search with the learned potential PET-MAD and D3 (225 atoms): 950 s on 16 vCPUs (AMD EPYC).", "r²SCAN+rVV10 potentials and edges of a bulk crystal in our DFT code, 2 runs (2 to 9 atoms): 4 to 7 s each on 16 vCPUs (AMD EPYC).", "HSE06 band edges of a bulk crystal in our DFT code, 2 runs (2 to 9 atoms): 4 to 10 s each on 16 vCPUs (AMD EPYC).", "r²SCAN+rVV10 relaxation of a slab in our DFT code, 4 runs (81 to 225 atoms): 49 to 1,359 s each on 16 vCPUs (AMD EPYC, Intel Xeon).", "r²SCAN+rVV10 single point of a slab in our DFT code, 3 runs (81 to 225 atoms): 28 to 108 s each on 16 vCPUs (AMD EPYC, Intel Xeon).", "structure search with the learned potential PET-MAD and D3 (225 atoms): 954 s on 16 vCPUs (Intel Xeon).", "r²SCAN+rVV10 single point of a slab in our DFT code, 2 runs (225 atoms): 147 s each on 16 vCPUs (AMD EPYC, Intel Xeon).", "r²SCAN+rVV10 single point of a slab in our DFT code, 4 runs (81 to 144 atoms): 26 to 53 s each on 8 vCPUs (AMD EPYC, Intel Xeon).", "potentials and band edges of a bulk crystal in our DFT code, in r²SCAN+rVV10, 2 runs (2 to 9 atoms): 4 to 9 s each on 16 vCPUs (Intel Xeon).", "r²SCAN+rVV10 relaxation of a slab in our DFT code, 3 runs (81 to 225 atoms): 55 to 1,090 s each on 16 vCPUs (AMD EPYC).", "HSE06 band edges of C, at listed points and over the zone, in our DFT code (2 atoms): 6 s on 16 vCPUs (AMD EPYC).", "HSE06 band edges of CaSb₂O₆, at listed points and over the zone, in our DFT code (9 atoms): 9 s on 16 vCPUs (Intel Xeon)."]}